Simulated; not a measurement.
{"series": "Adsorption of the methylaluminium chlorides on Si(110), with one H on each top Si atom", "what_changes": "the number of Cl", "about": "These values are gathered from the members' own records, and the series may have further members that aren't given here. A pair of members is compared in the methods that have both. The methods disagree on it if two put it in opposite orders, each by more than any stated margin, and it's otherwise too close to tell if one is within that margin. Signs are counted likewise. A percentage is null where the mean size is within the margin. Agreement between methods doesn't show that they're right.", "quantities": [{"quantity": "adsorption energy, in eV", "methods_and_checks": ["Plane-wave PAW DFT, with one adsorbate in a periodic slab's cell. A learned potential proposed the poses, r²SCAN+rVV10 relaxed the best, and the other functionals took its lowest structure, which they relaxed again on metals and left as it was elsewhere, so another form may be lower in them. Each value is for the lowest structure found in which the adsorbate stays whole, counted from the clean slab and the free adsorbate, and is negative for binding. A member that reacted in every start, or in effect in its lowest structure, is missing. Reactions weren't searched for and no barrier was calculated, so a member with no remark on a lower product may be only metastable too. Members can also differ in their cell, as each one's coverage shows, and unlike surfaces in their slab's thickness and in how fully they're ended."], "members": [{"member": "AlMe3", "note": "0.8 per nm²; Al partly bonded to the surface's H at 2.15 Å; counted from the monomer, though its vapour can be largely dimers; its class is unchecked against measurements", "r²SCAN+rVV10": -0.45, "rev-vdW-DF2": -0.44, "RPBE-D3": -0.41, "HSE06-D3": -0.55, "ωB97M-V": -0.5}, {"member": "AlMe2Cl", "note": "0.8 per nm²; Al partly bonded to the surface's H at 2.06 Å; counted from the monomer, though its vapour can be largely dimers; its class is unchecked against measurements", "r²SCAN+rVV10": -0.5, "rev-vdW-DF2": -0.48, "RPBE-D3": -0.46, "HSE06-D3": -0.61, "ωB97M-V": -0.54}, {"member": "AlCl3", "note": "0.8 per nm²; Al partly bonded to the surface's H at 1.89 Å; counted from the monomer, though its vapour can be largely dimers; its class is unchecked against measurements", "r²SCAN+rVV10": -0.66, "rev-vdW-DF2": -0.63, "RPBE-D3": -0.62, "HSE06-D3": -0.8, "ωB97M-V": -0.68}], "agreement": {"margin": 0.05, "all methods": {"on_each_member's_sign": {"agree": 3, "disagree": 0}, "on_each_pair's_order": {"agree": 2, "disagree": 0, "too_close_to_tell": 1}}, "rev-vdW-DF2 against r²SCAN+rVV10": {"on_each_member's_sign": {"agree": 3, "disagree": 0}, "on_each_pair's_order": {"agree": 2, "disagree": 0, "too_close_to_tell": 1}, "mean_difference": 0.02, "mean_absolute_difference_as_percent_of_the_mean_size": 3.7, "mean_absolute_difference_in_changes_between_members_as_percent_of_their_mean_size": 9.5}, "RPBE-D3 against r²SCAN+rVV10": {"on_each_member's_sign": {"agree": 3, "disagree": 0}, "on_each_pair's_order": {"agree": 2, "disagree": 0, "too_close_to_tell": 1}, "mean_difference": 0.04, "mean_absolute_difference_as_percent_of_the_mean_size": 7.5, "mean_absolute_difference_in_changes_between_members_as_percent_of_their_mean_size": 0.0}, "HSE06-D3 against r²SCAN+rVV10": {"on_each_member's_sign": {"agree": 3, "disagree": 0}, "on_each_pair's_order": {"agree": 2, "disagree": 0, "too_close_to_tell": 1}, "mean_difference": -0.117, "mean_absolute_difference_as_percent_of_the_mean_size": 21.7, "mean_absolute_difference_in_changes_between_members_as_percent_of_their_mean_size": 19.0}, "ωB97M-V against r²SCAN+rVV10": {"on_each_member's_sign": {"agree": 3, "disagree": 0}, "on_each_pair's_order": {"agree": 2, "disagree": 0, "too_close_to_tell": 1}, "mean_difference": -0.0367, "mean_absolute_difference_as_percent_of_the_mean_size": 6.8, "mean_absolute_difference_in_changes_between_members_as_percent_of_their_mean_size": 14.3}}}]}